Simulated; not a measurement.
{"formula": "Ca2Cu2ThS5", "space_group": "C2/m", "property": "effective masses", "method": {"name": "r²SCAN without spin–orbit coupling or phonons, as the bare bands' conductivity masses, averaged over each edge's carriers at 300 K", "program": "The DFT code and BoltzTraP2 26.3.1", "known_error": "We have no test on the bands of thorium, whose masses depend strongly on the functional."}, "notes": ["A carrier's mass is the harmonic mean over directions.", "The distance to the next band is the least at one k-point, among the states within 0.1 eV of the edge.", "In reality an actinide's 5f bands are much changed by spin–orbit coupling and by correlation, which are left out, so the figures for any edge that is made of them are only a rough guide.", "Coordinates of k are in the reciprocal axes of the conventional cell.", "The remaining notes are on the crystal's structure and ground state.", "r²SCAN puts Cu's and Ag's filled d levels too high, so such a compound's gap is typically 0.6 to 1.1 eV too narrow, and can close."], "structure": {"cell": {"a": 12.487, "b": 3.913, "c": 9.412, "beta": 111.92}, "sites": [["Ca", "4i", 0.1589, 0, 0.6692], ["Cu", "4i", 0.4351, 0, 0.7008], ["Th", "2a", 0, 0, 0], ["S", "2d", 0, 0.5, 0.5], ["S", "4i", 0.1669, 0, 0.3003], ["S", "4i", 0.3852, 0, 0.0995]], "relaxed_in": "r²SCAN", "starting_structure": "a guess, made by putting other elements into a structure that a learned potential had relaxed, and scaling its cell"}, "values": {"electron_mass_mₑ": 0.74, "electron_masses_by_direction_mₑ": {"at 4° from [10−1]": 0.47, "along b": 0.71, "at 14° from [101]": 2.0}, "electron_density_of_states_mass_mₑ": 0.84, "effective_density_of_conduction_states_at_300_K_per_cm3": 1.9e+19, "conduction_bottom_at": "zone-boundary point k = (1, 0, 0)", "distance_to_the_next_conduction_band_eV": 0.95, "hole_mass_mₑ": 1.9, "hole_masses_by_direction_mₑ": {"along b": 1.2, "at 2° from a": 1.5, "at 2° from the normal to the ab plane": 15}, "hole_density_of_states_mass_mₑ": 3.3, "effective_density_of_valence_states_at_300_K_per_cm3": 1.5e+20, "valence_top_at": "Γ", "distance_to_the_next_valence_band_eV": 0.0}, "ground_state": {"method": "r²SCAN", "program": "dft", "energy_above_hull_meV_per_atom": 58, "magnetic_order": "none"}, "run_times": {"this_property": ["r²SCAN single point with band energies (10 atoms, 48 k-points, bands at 82 k-points): 22 s on 4 vCPUs (Intel Xeon).", "r²SCAN single point with band energies, 4 runs (10 atoms, 48 k-points): from 5 s (bands at 320 k-points) to 15 s (bands at 291 k-points) on 16 vCPUs, summing to 44 s.", "BoltzTraP2, band interpolation and Boltzmann transport (10 atoms, 4 bands, 590 irreducible k-points): 6 s on 4 vCPUs (AMD EPYC).", "Together these used 14 vCPU-minutes."]}}